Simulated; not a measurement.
{"formula": "SrRh2Si", "space_group": "P6_3/mmc", "property": "Bader charges", "method": {"name": "r²SCAN, with Bader's analysis of the density", "program": "our DFT code", "known_error": "In our tests on over 100 crystals, our DFT code's and VASP's mean charges of an element differed by 0.01 e in the median, and by about 0.3 e at most, in perchlorates, where our DFT code's match a calculation with all the electrons."}, "notes": ["Sites are numbered by element in the order of the structure's list, and are given only where an element's atoms differ by 0.05 e or more.", "A Bader charge is not an oxidation state: in a salt it's usually smaller, and in an alloy it also counts how the atoms share the space.", "Our own script averages the atoms' charges, and gives any maximum of the density on a bond between two like atoms of a non-metal or metalloid to those atoms.", "Electrons between the atoms, as in an electride, count as an atom's unless the density has a maximum there."], "values": {"mean_charges_e": {"Sr": 1.31, "Rh": -0.95, "Si": 0.59}, "charges_of_unlike_sites_e": {"Sr1": 1.36, "Sr2": 1.28, "Si1": -0.09, "Si2": 1.2, "Si3": 0.67}, "mean_basin_volumes_Å3": {"Sr": 17.0, "Rh": 20.7, "Si": 12.8}}, "structure": {"cell": {"a": 5.738, "c": 14.96}, "sites": [["Sr", "2c", "1/3", "2/3", 0.25], ["Sr", "4f", "1/3", "2/3", 0.0389], ["Rh", "12k", 0.1631, 0.3262, 0.6368], ["Si", "2a", 0, 0, 0], ["Si", "2b", 0, 0, 0.25], ["Si", "2d", "1/3", "2/3", 0.75]], "relaxed_in": "r²SCAN", "starting_structure": "a guess, made by putting other elements into another crystal's structure, and relaxing or resizing it with learned potentials"}, "ground_state": {"method": "r²SCAN", "program": "our DFT code", "energy_above_hull_meV_per_atom": 10, "magnetic_order": "none"}, "run_times": {"this_property": ["Our DFT code, r²SCAN single point with Bader charges (24 atoms, 324 k-points): 32 s on 16 vCPUs (Intel Xeon)."]}}